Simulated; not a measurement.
{"formula": "Ba2LuAlSe5", "space_group": "P-1", "property": "Bader charges", "method": {"name": "r²SCAN+rVV10, with Bader's analysis of the density", "program": "our DFT code", "known_error": "In our tests on over 100 crystals, our DFT code's and VASP's mean charges of an element differed by 0.01 e in the median, and by about 0.3 e at most, in perchlorates, where our DFT code's match a calculation with all the electrons."}, "notes": ["Sites are numbered by element in the order of the structure's list, and are given only where an element's atoms differ by 0.05 e or more.", "A Bader charge is not an oxidation state: in a salt it's usually smaller, and in an alloy it also counts how the atoms share the space.", "Our own script averages the atoms' charges, and gives any maximum of the density on a bond between two like atoms of a non-metal or metalloid to those atoms.", "The remaining notes are on the crystal's structure and ground state.", "The gap in r²SCAN+rVV10 is typically 20 to 30% too narrow, by our tests."], "structure": {"cell": {"a": 7.281, "b": 8.588, "c": 9.368, "alpha": 103.38, "beta": 103.03, "gamma": 107.27}, "sites": [["Ba", "2i", 0.1297, 0.4751, 0.2858], ["Ba", "2i", 0.1598, 0.9899, 0.2932], ["Lu", "2i", 0.4983, 0.2285, 0.9987], ["Al", "2i", 0.3061, 0.3727, 0.692], ["Se", "2i", -0.0064, 0.2435, 0.4954], ["Se", "2i", 0.2095, 0.9132, 0.9457], ["Se", "2i", 0.2168, 0.4095, 0.9293], ["Se", "2i", 0.4826, 0.6538, 0.6913], ["Se", "2i", 0.4886, 0.1848, 0.69]], "relaxed_in": "r²SCAN+rVV10", "starting_structure": "a guess, made by putting other elements into another crystal's structure, and relaxing or resizing it with learned potentials"}, "values": {"mean_charges_e": {"Ba": 1.47, "Lu": 1.92, "Al": 2.23, "Se": -1.42}, "charges_of_unlike_sites_e": {"Se1": -1.43, "Se2": -1.32, "Se3": -1.46, "Se4": -1.44, "Se5": -1.44}, "mean_basin_volumes_Å3": {"Ba": 26.9, "Lu": 15.0, "Al": 5.8, "Se": 36.7}}, "ground_state": {"method": "r²SCAN+rVV10", "program": "our DFT code", "energy_above_hull_meV_per_atom": 0, "magnetic_order": "none"}, "run_times": {"this_property": ["Our DFT code, r²SCAN+rVV10 single point with Bader charges (18 atoms, 80 k-points): 52 s on 16 vCPUs (Intel Xeon)."]}}